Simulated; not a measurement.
{"property": "local vibrational modes of a defect", "host": "silicon", "formula": "Si", "defect": "N on a site of Si paired with an interstitial Ni", "symbol": "N_Si–Ni_i", "charge": "+1", "space_group_of_the_host": "Fd-3m", "series": ["Local modes of N on a site of Si paired with another defect, in silicon", "Local modes of N_Si–Ni_i in silicon, by charge", "Local modes of N_Si–Ni_i(+1) across hosts"], "method": "Every value is calculated by DFT, and not measured, in the plane-wave PAW program VASP 6.6.1, and is in the meta-GGA r²SCAN unless it's under another method's name. The cell has 216 sites, on the lattice of r²SCAN in our DFT code, with one mean-value k-point, a cutoff of 500 eV and the PAW files N_GW_new, Ni_pv and Si. Its charge has a uniform background, and its forces no correction for that. Each run began with a rough one in PBEsol, from neutral atoms, whose mismatch in charge can set off a BRMIX warning there. The form and spin that it starts from were the lowest at this charge in HSE06, in a search of many sites, shapes and spins in our DFT code, on an earlier build, in which this charge is stable for some Fermi levels. That leaves out states whose carrier spreads into the host's bands. Such a search misses a lower form in about 4% of cases. r²SCAN relaxed that start, and moved the light atom (N#1) by ±0.02 Å along three axes. The other force constants began as the perfect supercell's in r²SCAN, with guessed springs for new bonds. Those that a local mode needs were then calculated, by further moves along it, until at least 95% of it lay along calculated moves. That analysis is by our own code. To compare methods, r²SCAN, the screened hybrid HSE06 and the GGAs PBEsol and RPBE were each set to relax the defect in a cell of 64 sites with one k-point, and to move it there along the highest of those modes, up to three (only the highest of a degenerate set), allowing for a small change in their shape. All keep that one lattice. Each method's own would change its values. There is no dispersion term, spin–orbit coupling, temperature or zero-point expansion of the lattice.", "lab_check": "For modes of heavier atoms, r²SCAN passed a check against 45 measured lines in semiconductors, with none in an oxide. It found no mode for one. Its harmonic values of the rest were 2.0% off on average and 9% at worst, and its changes between defects in one host were 8% off, with the right sign in 269 of the 270 that were over 3%. HSE06 was about 2% off, and PBEsol and RPBE 3 to 4% too low. Over both H and heavier atoms, 45 isotope shifts were 4.6% off. Most of the measured lines were read in abstracts, reviews and tables, and no mode in a gap of the host's bands was among them.", "known_error": "In four defects in silicon, a 2×2×2 k-mesh changed the local modes in this cell by at most 1.3%. But it changed the two of H beside Pt by 6% and 25%, and H beside Ag didn't converge on it, so a defect with a deep level and a soft bond can be much further off. Harder PAW files at 950 eV changed 115 defects' modes by 0.5% on average and 7% at most. Moving every atom changed three defects' by at most 0.2%. A mode near a band's edge can count as local in one cell and not in another, and one can be missed if it's weakly localised, above all in a gap, or if it lies mostly on a displaced neighbour. Under 1,000 cm⁻¹ HSE06's values, which come from its forces, are now and then rough. ", "definitions": "A local mode here lies outside the perfect crystal's phonon bands (over 1% above their top, or in a gap and 2.5% clear of them), and has at least 30% of its kinetic energy on the light atoms and their neighbours. The defect's other atoms may have modes of their own, which are given apart, and only where they were calculated and lie over 2% above the bands. The point group is that of the atoms within about 3 Å of the defect, to 0.05 Å. Modes that it makes degenerate are given as one, at their mean, since the cell's shape and its k-points can split them, and can lower the point group too. Wavenumbers are harmonic unless they're called anharmonic, and are for each element's commonest isotope. Whether a mode shows in infrared absorption or Raman scattering isn't calculated. A light atom's force constants and own wavenumbers are with every other atom held, along its three principal axes, and aren't lines of a spectrum. Its quartiles are those of the wavenumbers among which its kinetic energy along that axis is shared once all atoms move. Inside the host's bands these are rough, since they rest mostly on the perfect crystal's force constants, and are no sharp lines. A small v is a vacancy.", "notes": ["In the search this charge was not stable in r²SCAN, so it may not occur in equilibrium.", "In the search r²SCAN preferred a somewhat different structure, so in r²SCAN this one may be metastable.", "The partly guessed force constants suggest a further mode above the host's bands, on the defect's other atoms. It wasn't calculated, and may be false."], "structure_in_r²SCAN": {"shape": "One Ni lies between the sites, with 1 N at 1.93 Å and 6 Si at 2.19 to 2.81 Å. One N lies 0.57 Å from a 4-fold site of Si, with 3 Si at 1.88 to 1.93 Å and 1 Ni at 1.93 Å. Those two atoms are 1.93 Å apart.", "point_group": "Cs", "atoms_Å": {"N#1": "0.000 0.000 0.000", "Si#2": "-1.396 -0.892 0.889", "Ni#3": "0.249 1.366 -1.339", "Si#4": "0.917 -0.950 -1.408", "Si#5": "0.919 1.407 0.957"}, "largest_force_left_eV/Å": 0.005}, "electrons_in_r²SCAN": {"net_spin_μB": 0, "least_gap_within_one_spin_at_the_k_point_eV": 0.58, "energies_of_other_net_spins_above_it_unrelaxed_with_64_sites_and_one_k_point_eV": {"2 μB": 0.77}}, "top_of_the_host's_phonon_bands_in_r²SCAN": "519 cm⁻¹, from the force constants of a perfect cell of 216 sites.", "local_modes": [{"r²SCAN_wavenumber_cm⁻¹": 630, "degeneracy": 1, "lies": "21% above the host's phonon bands", "shares_of_its_kinetic_energy": {"N#1": 0.84, "Si#2": 0.07, "Ni#3": 0.04, "Si#4": 0.02}, "moves_for_a_longest_of_1": {"N#1": "0.56 0.59 -0.59", "Si#2": "-0.14 -0.11 0.10", "Ni#3": "0.01 -0.07 0.07", "Si#4": "-0.08 0.02 0.07", "Si#5": "-0.08 -0.07 -0.02"}, "changes_of_bonds_with_those_moves": {"N#1–Si#2": 1.17, "N#1–Ni#3": -0.99, "N#1–Si#4": -0.5, "N#1–Si#5": -0.5}, "direction_of_N#1's_move": "1° from a ⟨111⟩ direction", "isotopes_in_r²SCAN": [{"change": "¹⁵N in place of ¹⁴N at N#1", "wavenumber_cm⁻¹": 613, "shift_cm⁻¹": -17.7}], "by_method_with_64_sites_and_one_k_point_cm⁻¹": {"r²SCAN": 632, "HSE06": 653, "PBEsol": 620, "RPBE": 605}, "methods'_range_as_%_of_their_mean": 7.7}], "light_atoms_in_r²SCAN": [{"atom": "N#1", "neighbours_Å": {"Si#2": 1.88, "Ni#3": 1.929, "Si#4": 1.93, "Si#5": 1.934}, "principal_axes": [{"axis": "-0.54 -0.60 0.60", "force_constant_eV/Å²": 17.7, "own_wavenumber_cm⁻¹": 586, "quartiles_cm⁻¹": [630, 630, 630]}, {"axis": "-0.05 0.73 0.68", "force_constant_eV/Å²": 9.39, "own_wavenumber_cm⁻¹": 427, "quartiles_cm⁻¹": [300, 470, 510]}, {"axis": "-0.84 0.34 -0.42", "force_constant_eV/Å²": 7.91, "own_wavenumber_cm⁻¹": 392, "quartiles_cm⁻¹": [350, 400, 440]}]}], "bonds_by_method_with_64_sites_and_one_k_point_Å": {"mean from N#1 to Si#2, Si#4 and Si#5": {"r²SCAN": 1.925, "HSE06": 1.92, "PBEsol": 1.914, "RPBE": 1.929}}, "host_crystal": {"primitive_cell_Å": ["0.0000 2.7221 -2.7221", "-2.7221 -2.7221 0.0000", "0.0000 2.7221 2.7221"], "supercell_matrices": {"216 sites": [[-3, -6, -3], [-3, 0, 3], [-3, 0, -3]], "64 sites": [[-2, -4, -2], [-2, 0, 2], [-2, 0, -2]]}}, "run_times": ["r²SCAN relaxation, force constants and local modes, in VASP, in the main cell (217 atoms): 10,685 s on 32 vCPUs (AMD EPYC).", "r²SCAN relaxation and displacements, in VASP, in the small cell (65 atoms): 590 s on 16 vCPUs (Intel Xeon).", "HSE06 relaxation and displacements, in VASP, in the small cell (65 atoms): 918 s on 16 vCPUs (Intel Xeon).", "PBEsol relaxation and displacements, in VASP, in the small cell (65 atoms): 165 s on 16 vCPUs (AMD EPYC).", "RPBE relaxation and displacements, in VASP, in the small cell (65 atoms): 277 s on 16 vCPUs (Intel Xeon).", "r²SCAN single point at another spin, in VASP, in the small cell (65 atoms): 104 s on 16 vCPUs (AMD EPYC)."]}